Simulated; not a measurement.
{"formula": "FrCo5Se8", "space_group": "C2/m", "property": "plasma frequency and Fermi velocity", "method": {"name": "r²SCAN", "program": "The DFT code and BoltzTraP2 26.3.1", "known_error": "In our tests on 28 metals, its plasma frequencies missed the measured ones by 13% in the median and were mostly too high, most of all in the magnets Fe and FeSn, at 1.7 and 2.6 times the measured."}, "notes": ["BoltzTraP2 interpolated the bands from 700 irreducible k-points. The sums over the Fermi surface are at 300 K, without spin–orbit coupling. The plasma frequency is Drude's, unscreened. All electrons are taken to have one mean free path λ, which isn't calculated. Correlations that make electrons heavier are left out.", "The remaining notes are on the crystal's structure and ground state.", "Nearly all the compounds of Fr from which the hull is built are copies of like elements' compounds, so a missing competing phase is likelier than usual."], "caution": "Some of these results are doubtful; see the notes after them.", "values": {"plasma_frequency_eV": 0.39, "rms_fermi_velocity_1e5_m_per_s": 1.41, "resistivity_times_mean_free_path_1e-16_ohm_m2": 508, "lowest_plasma_frequency_eV": 0.33, "highest_plasma_frequency_eV": 0.44, "resistivity_times_mean_free_path_along_best_axis_1e-16_ohm_m2": 408, "resistivity_times_mean_free_path_along_worst_axis_1e-16_ohm_m2": 721}, "structure": {"cell": {"a": 18.383, "b": 3.559, "c": 8.669, "beta": 105.2}, "sites": [["Fr", "2a", 0, 0, 0], ["Co", "2d", 0, 0.5, 0.5], ["Co", "4i", 0.1618, 0, 0.4885], ["Co", "4i", 0.2053, 0, 0.8257], ["Se", "4i", 0.0754, 0, 0.6425], ["Se", "4i", 0.2591, 0, 0.3436], ["Se", "4i", 0.3218, 0, 0.0179], ["Se", "4i", 0.4084, 0, 0.6508]], "relaxed_in": "r²SCAN", "starting_structure": "a guess, made by putting other elements into another crystal's structure, with its cell estimated from like compounds, by learned potentials and a fit to DFT's volumes"}, "ground_state": {"method": "r²SCAN", "program": "dft", "energy_above_hull_meV_per_atom": 35, "magnetic_order": "none"}, "notes_on_the_results": {"notes": ["The plasma frequency is 0.44 eV at 9° from the normal to the ab plane, 0.39 along b and 0.33 at 9° from a, with a root mean square of 0.39. On their own k-mesh, these sums have 0.057 states per eV and atom at the Fermi level.", "The resistivity times λ is 408 × 10⁻¹⁶ Ω m² at 25° from the normal to the ab plane, 483 along b and 721 at 3° from [10−1], with a harmonic mean of 508.", "In this method it has few carriers, whose number rests on a slight overlap of the bands, so these figures are only rough.", "The remaining notes are on the crystal's structure and ground state.", "The ground state's bands, in r²SCAN, touch or overlap only slightly, and that functional can close a real gap.", "Spin–orbit coupling takes the ground state's density of states at the Fermi level from 0.08 to 0.12 per eV per atom."]}, "run_times": {"this_property": ["r²SCAN single point with band energies, 5 runs (14 atoms, 192 k-points): from 51 s (bands at 104 k-points) to 3.2 min (bands at 700 k-points) on 16 vCPUs (Intel Xeon), summing to 7.8 min.", "BoltzTraP2, band interpolation and Boltzmann transport, 3 runs (14 atoms, 7 bands): from 2 s (209 irreducible k-points) to 3 s (700 irreducible k-points) on 4 vCPUs, summing to 8 s.", "Together these used 2.1 vCPU-hours."]}}